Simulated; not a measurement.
{"series": "Wet etching by HF₂⁻, with 3 further water molecules: Ge–GeH₃, with F or GeH₃ on the centre", "what_changes": "the number of GeH₃ groups on the centre", "about": "These values are gathered from the members' own records, and the series may have further members that aren't given here. A pair of members is compared in the methods that have both. The methods disagree on it if two put it in opposite orders, each by more than any stated margin, and it's otherwise too close to tell if one is within that margin. Signs are counted likewise. A percentage is null where the mean size is within the margin. Agreement between methods doesn't show that they're right.", "quantities": [{"quantity": "the free-energy barrier at 25 °C, in kJ/mol, as the largest rise from the separate reactants, their complex or an intermediate", "methods_and_checks": ["Each cluster is a free molecule, whose name gives the bond that breaks after a dash, or as atoms 1 and 2 of its SMILES, and one step's rate isn't a film's etch rate. The functionals' values are def2-TZVPD single points by PySCF 2.15.1, in SMD water unless another continuum is named, on B3LYP-D4's structures, which a learned potential proposed, and with B3LYP-D4's vibrations. Any CCSD(T) is Psi4 1.11's DLPNO, with MP2's correction to the basis limit and ωB97M-V's solvation. The separate reactants are the cluster alone, and the etchant with its waters, each at 1 mol/L but for water, which is pure. Every method's barrier is along the path whose top is the lowest found by ωB97M-V, though it may start from a minimum beside that path, and every method's highest free energy is on that same path, which needn't be the lowest by the other methods. These calculations missed their check against measurements. ωB97M-V's barriers are 13 kJ/mol (17%) off on average for molecules in water, and order 49 of 53 clearly different pairs rightly, but its differences are about as far off as the measured ones are large. Against films' etch rates it's 27 kJ/mol (30%) off for Si, Ge and their compounds, and 44 (54%) too low for metals' oxides. It orders only 24 of 35 clear pairs of films rightly, and wrongly makes nitride faster than silica in dilute HF, and Ge slower than Si in H₂O₂."], "members": [{"member": "GeF₃–GeH₃", "note": "Associative. Its record lists a doubt.", "ωB97M-V": 138.8, "PBE0-D3(BJ)": 140.5, "r²SCAN-D4": 117.1, "LC-ωPBE-D3(BJ)": 156.6, "ωB97M-V in C-PCM": 127.0}, {"member": "Ge(GeH₃)F₂–GeH₃", "note": "Associative. Its record lists a doubt.", "ωB97M-V": 137.6, "PBE0-D3(BJ)": 145.4, "r²SCAN-D4": 132.0, "LC-ωPBE-D3(BJ)": 161.4, "ωB97M-V in C-PCM": 126.1}, {"member": "Ge(GeH₃)₂F–GeH₃", "note": "Associative.", "ωB97M-V": 133.3, "PBE0-D3(BJ)": 142.9, "r²SCAN-D4": 126.6, "LC-ωPBE-D3(BJ)": 155.7, "ωB97M-V in C-PCM": 128.1}, {"member": "Ge(GeH₃)₃–GeH₃", "note": "Direct.", "ωB97M-V": 179.4, "PBE0-D3(BJ)": 182.6, "r²SCAN-D4": 175.5, "LC-ωPBE-D3(BJ)": 199.8, "ωB97M-V in C-PCM": 187.7}], "agreement": {"margin": 4.0, "all methods": {"on_each_member's_sign": {"agree": 4, "disagree": 0}, "on_each_pair's_order": {"agree": 3, "disagree": 1, "too_close_to_tell": 2}}, "PBE0-D3(BJ) against ωB97M-V": {"on_each_member's_sign": {"agree": 4, "disagree": 0}, "on_each_pair's_order": {"agree": 3, "disagree": 0, "too_close_to_tell": 3}, "mean_difference": 5.57, "mean_absolute_difference_as_percent_of_the_mean_size": 3.8, "mean_absolute_difference_in_changes_between_members_as_percent_of_their_mean_size": 20.3}, "r²SCAN-D4 against ωB97M-V": {"on_each_member's_sign": {"agree": 4, "disagree": 0}, "on_each_pair's_order": {"agree": 4, "disagree": 1, "too_close_to_tell": 1}, "mean_difference": -9.48, "mean_absolute_difference_as_percent_of_the_mean_size": 6.4, "mean_absolute_difference_in_changes_between_members_as_percent_of_their_mean_size": 39.1}, "LC-ωPBE-D3(BJ) against ωB97M-V": {"on_each_member's_sign": {"agree": 4, "disagree": 0}, "on_each_pair's_order": {"agree": 4, "disagree": 0, "too_close_to_tell": 2}, "mean_difference": 21.1, "mean_absolute_difference_as_percent_of_the_mean_size": 14.3, "mean_absolute_difference_in_changes_between_members_as_percent_of_their_mean_size": 14.3}, "ωB97M-V in C-PCM against ωB97M-V": {"on_each_member's_sign": {"agree": 4, "disagree": 0}, "on_each_pair's_order": {"agree": 3, "disagree": 0, "too_close_to_tell": 3}, "mean_difference": -5.05, "mean_absolute_difference_as_percent_of_the_mean_size": 6.2, "mean_absolute_difference_in_changes_between_members_as_percent_of_their_mean_size": 47.7}}}, {"quantity": "the path's highest free energy above the separate reactants at 25 °C, in kJ/mol", "methods_and_checks": ["Each cluster is a free molecule, whose name gives the bond that breaks after a dash, or as atoms 1 and 2 of its SMILES, and one step's rate isn't a film's etch rate. The functionals' values are def2-TZVPD single points by PySCF 2.15.1, in SMD water unless another continuum is named, on B3LYP-D4's structures, which a learned potential proposed, and with B3LYP-D4's vibrations. Any CCSD(T) is Psi4 1.11's DLPNO, with MP2's correction to the basis limit and ωB97M-V's solvation. The separate reactants are the cluster alone, and the etchant with its waters, each at 1 mol/L but for water, which is pure. Every method's barrier is along the path whose top is the lowest found by ωB97M-V, though it may start from a minimum beside that path, and every method's highest free energy is on that same path, which needn't be the lowest by the other methods. These calculations missed their check against measurements. ωB97M-V's barriers are 13 kJ/mol (17%) off on average for molecules in water, and order 49 of 53 clearly different pairs rightly, but its differences are about as far off as the measured ones are large. Against films' etch rates it's 27 kJ/mol (30%) off for Si, Ge and their compounds, and 44 (54%) too low for metals' oxides. It orders only 24 of 35 clear pairs of films rightly, and wrongly makes nitride faster than silica in dilute HF, and Ge slower than Si in H₂O₂."], "members": [{"member": "GeF₃–GeH₃", "ωB97M-V": 138.8, "PBE0-D3(BJ)": 140.5, "r²SCAN-D4": 113.6, "LC-ωPBE-D3(BJ)": 156.6, "ωB97M-V in C-PCM": 121.8}, {"member": "Ge(GeH₃)F₂–GeH₃", "ωB97M-V": 137.6, "PBE0-D3(BJ)": 145.4, "r²SCAN-D4": 132.0, "LC-ωPBE-D3(BJ)": 161.4, "ωB97M-V in C-PCM": 126.1}, {"member": "Ge(GeH₃)₂F–GeH₃", "ωB97M-V": 133.3, "PBE0-D3(BJ)": 142.9, "r²SCAN-D4": 126.6, "LC-ωPBE-D3(BJ)": 155.7, "ωB97M-V in C-PCM": 128.1}, {"member": "Ge(GeH₃)₃–GeH₃", "ωB97M-V": 179.4, "PBE0-D3(BJ)": 182.6, "r²SCAN-D4": 175.5, "LC-ωPBE-D3(BJ)": 199.8, "ωB97M-V in C-PCM": 187.7}], "agreement": {"margin": 4.0, "all methods": {"on_each_member's_sign": {"agree": 4, "disagree": 0}, "on_each_pair's_order": {"agree": 3, "disagree": 1, "too_close_to_tell": 2}}, "PBE0-D3(BJ) against ωB97M-V": {"on_each_member's_sign": {"agree": 4, "disagree": 0}, "on_each_pair's_order": {"agree": 3, "disagree": 0, "too_close_to_tell": 3}, "mean_difference": 5.57, "mean_absolute_difference_as_percent_of_the_mean_size": 3.8, "mean_absolute_difference_in_changes_between_members_as_percent_of_their_mean_size": 20.3}, "r²SCAN-D4 against ωB97M-V": {"on_each_member's_sign": {"agree": 4, "disagree": 0}, "on_each_pair's_order": {"agree": 4, "disagree": 1, "too_close_to_tell": 1}, "mean_difference": -10.4, "mean_absolute_difference_as_percent_of_the_mean_size": 7.0, "mean_absolute_difference_in_changes_between_members_as_percent_of_their_mean_size": 46.6}, "LC-ωPBE-D3(BJ) against ωB97M-V": {"on_each_member's_sign": {"agree": 4, "disagree": 0}, "on_each_pair's_order": {"agree": 4, "disagree": 0, "too_close_to_tell": 2}, "mean_difference": 21.1, "mean_absolute_difference_as_percent_of_the_mean_size": 14.3, "mean_absolute_difference_in_changes_between_members_as_percent_of_their_mean_size": 14.3}, "ωB97M-V in C-PCM against ωB97M-V": {"on_each_member's_sign": {"agree": 4, "disagree": 0}, "on_each_pair's_order": {"agree": 3, "disagree": 1, "too_close_to_tell": 2}, "mean_difference": -6.35, "mean_absolute_difference_as_percent_of_the_mean_size": 7.1, "mean_absolute_difference_in_changes_between_members_as_percent_of_their_mean_size": 58.9}}}]}